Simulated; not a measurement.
{"series": "Paramagnetic pairs with C on a site of Si in silicon, at the charge 0", "what_changes": "its partner (a small v is a vacancy)", "about": "These values are gathered from the members' own records, and the series may have further members that aren't given here. A pair of members is compared in the methods that have both. The methods disagree on it if two put it in opposite orders, each by more than any stated margin, and it's otherwise too close to tell if one is within that margin. Signs are counted likewise. A percentage is null where the mean size is within the margin. Agreement between methods doesn't show that they're right.", "quantities": [{"quantity": "the principal hyperfine coupling of ²⁹Si, for the shell and along the axis where it's largest in HSE06, in MHz", "methods_and_checks": ["These are calculated by DFT in VASP, in HSE06, a dielectric-dependent PBE0, r²SCAN and PBEsol, all at HSE06's static structure, with no spin–orbit coupling. Even in the hybrids, a small isotropic part can be off by tens of per cent or more for that reason, as each record's tests on radicals show. Each cell has one k-point. For the same spin density a coupling goes as 1/S. Against measured couplings, HSE06's median error in size was 7% for nuclei other than transition-metal guests' own, which passed our check, and 39% for those, which missed it: d³ and d⁵ ions were too small, and the d⁷ and d⁸ ions of Co, Ni and Cu too large."], "members": [{"member": "Au_Si, S = 1/2", "HSE06": -248.0, "DD-PBE0": -217.0, "r²SCAN": -247.0, "PBEsol": -182.0}, {"member": "Bi_Si, S = 1/2", "note": "In PBEsol this coupling differs between the one k-point and a mesh by 13% of the larger.", "HSE06": -40.0, "DD-PBE0": -34.6, "r²SCAN": -44.7, "PBEsol": -28.1}, {"member": "C_i, S = 1", "note": "another state is close", "HSE06": -46.0, "DD-PBE0": -48.9, "r²SCAN": -48.4, "PBEsol": -50.5}, {"member": "Co_i, S = 1/2", "HSE06": -13.7, "DD-PBE0": -14.9, "r²SCAN": -17.3, "PBEsol": -15.3}, {"member": "Cr_i, S = 2", "HSE06": 51.4, "DD-PBE0": 36.7, "r²SCAN": 42.7, "PBEsol": 26.1}, {"member": "F_i, S = 1/2", "note": "never the lowest charge; its spin is spread widely", "HSE06": -170.0, "DD-PBE0": -151.0, "r²SCAN": -181.0, "PBEsol": -130.0}, {"member": "H_i, S = 1/2", "note": "In PBEsol this coupling differs between the one k-point and a mesh by 11% of the larger.", "HSE06": -244.0, "DD-PBE0": -207.0, "r²SCAN": -272.0, "PBEsol": -171.0}, {"member": "In_Si, S = 1/2", "note": "its spin is spread widely", "HSE06": -41.4}, {"member": "N_Si, S = 1/2", "note": "its one k-point may be rough. In PBEsol this coupling differs between the one k-point and a mesh by 41% of the larger.", "HSE06": -49.4, "DD-PBE0": -39.5, "r²SCAN": -47.3, "PBEsol": -23.3}, {"member": "N_i, S = 1/2", "note": "In PBEsol this coupling differs between the one k-point and a mesh by 15% of the larger.", "HSE06": -340.0, "DD-PBE0": -294.0, "r²SCAN": -365.0, "PBEsol": -236.0}, {"member": "Sb_Si, S = 1/2", "HSE06": -23.2, "DD-PBE0": -23.3, "r²SCAN": -23.5, "PBEsol": -23.1}, {"member": "Zn_Si, S = 1", "HSE06": -92.8, "DD-PBE0": -76.4, "r²SCAN": -87.0, "PBEsol": -63.6}]}]}